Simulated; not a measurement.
{"property": "binding of a point defect to a dislocation", "host": "W", "host_structure": "bcc", "dislocation": "⟨100⟩ edge dislocation", "burgers_vector": "⟨100⟩, 3.15 Å long", "line": "⟨011⟩", "glide_plane": "{011}", "defect": "Ni in place of W", "series": ["Substitutes for W, and its vacancy, at the ⟨100⟩ edge dislocation in W, by defect", "Ni in place of W at the dislocations of W, by dislocation", "Substitutional Ni at the ⟨100⟩ edge dislocation in bcc elements, by host"], "definition": "The defect's energy in the perfect crystal less that at its best place found at the core, each over the same cell without it, so that a positive value means attraction. The defect is defined by the atoms added and removed, and may take any shape.", "cell": "A periodic cell of 588 atoms, 8.9 Å long along the line, has two straight dislocations of opposite sign. Each lies 20 Å from the nearest other, and the cell was strained to cancel its mean normal stresses across the line, which leaves shear stresses of up to 0.7 GPa. One dislocation takes the defect.", "method": "Plane-wave PAW DFT in our DFT code, at 0 K, with no vibrations or spin–orbit coupling. Every run has a cutoff of 330 eV (the middle of its fade, and below the program's default for many elements), with our DFT code's larger frozen core for W, and Gaussian smearing of 0.25 eV. PBEsol relaxed the structures, at its own lattice. The values in r²SCAN and RPBE are single points on those, scaled to each one's own volume. Each supercell's energy follows our DFT code's search for lower electronic states, magnetic ones included. The reference is a perfect supercell of 252 atoms with the same length along the line. Forces are under 0.02 eV/Å, with the atoms over 11 Å across the line from the defect held, on a 1×1×2 k-mesh that is shifted by a quarter step. Half-shifted meshes of 2×2×7 and 3×3×7 in the two cells, run from the same moments with no new search, change PBEsol's binding by -0.02 eV, which is added to each method's value. They also decide between places within 0.08 eV.", "search": "At the core the learned potential PET-OMat made 47 relaxations, from unlike sites and from random leaps. DFT relaxed 4 structures: the lowest of those and some sites picked for their strain or bonding. The perfect crystal was searched likewise, with 1 in DFT.", "known_errors": "This kind of calculation narrowly missed its check against measurements. r²SCAN gave 9 of 13 bindings within a factor of 1.5 (median error 18%), while H in Al, N in Fe, O in Ta and Ag in Al were 36 to 70% too weak. Differences between like cases had 13 of 16 signs right, but a median error of 53%, where 50% was allowed. That covers only the hosts Al, Fe, Ni, Cu, Ag, Ta and W. In a test with embedded-atom potentials, this cell bound a vacancy 3% more strongly in W and 0% more strongly in Fe than a cell over twice as wide. In 5 DFT repeats, a line at least half as long again changed the binding by 0.015 eV (3%) on average. In 11 random cases, a search twice as wide and from another seed changed none by over 0.03 eV (3%). On nine bindings in Al, Cu, Mo and W, eight of them in smaller cells, r²SCAN in VASP differed by 0.012 eV (2%) on average, and by at most 0.035 eV (9%). On 27 in Al, Nb and Ta it differed by 0.029 eV (4%) on average, and most for Fe, whose moments differed too: by 0.12 eV (14%) in Ta, and by 0.23 eV in Nb, where our DFT code found no binding. In 58 tests of r²SCAN, PBEsol and RPBE on small cells, these settings gave forces within 0.5% of those at 600 eV with the default cores.", "binding_energy_eV": {"PBEsol": 2.54, "r²SCAN": 2.58, "RPBE": 2.31}, "agreement": "All find attraction. They span 0.27 eV, or 11% of their mean size.", "by_place": {"about": "PBEsol's binding at each unlike place that it relaxed, on the relaxations' mesh, plus the finer meshes' change of the best place's binding. So the other rows can be 0.1 eV off.", "columns": ["x from the core's middle (Å)", "y", "the clean site's volume (% over the crystal's)", "nearest atoms", "binding (eV)"], "rows": [[0.8, -1.5, -5.7, "11 W at 2.49–3.00 Å", 2.54], [-0.7, -1.4, 0.9, "11 W at 2.48–3.05 Å", 2.14], [1.9, 0.9, 24.5, "6 W at 2.43–2.88 Å", 0.63], [16.0, -0.6, -0.1, "14 W at 2.71–3.14 Å", 0.0, "between the dislocations"]]}, "structures_in_PBEsol": {"about": "Of the main states. Atoms are given in Å from the guest, with z along the line, and at the core y normal to {011}. The crystal's nearest neighbours are 2.73 Å apart. A Löwdin charge depends on its basis, and suits only a comparison of the two places.", "clean_core": {"atoms_unlike_the_crystal's_by_common_neighbour_analysis_in_4.46_ang_of_line": {"other": 10}}, "at_the_core": {"ang_from_the_core's_middle": 1.8, "side": "the extra half-plane's (compressed)", "clean_site's_Voronoi_volume_percent_over_the_crystal's": -5.7, "nearest_atoms": "11 W at 2.49–3.00 Å", "ang_off_its_site": 0.15, "host_atoms_that_moved_over_0.3_bonds": 0, "Lowdin_charge_e": 0.46, "moment_added_to_the_cell_muB": 0.0, "atoms": ["Ni 0.00 0.00 0.00", "W 1.47 -2.01 0.00", "W -1.53 -1.96 0.00", "W 0.43 2.46 0.00", "W 1.28 0.28 -2.23", "W 1.28 0.28 2.23", "W -1.37 0.34 -2.19", "W -1.37 0.34 2.20", "W 2.67 0.40 0.00", "W -2.71 0.51 0.00", "W -0.03 -2.03 -2.20", "W -0.03 -2.03 2.21"]}, "in_the_perfect_crystal": {"nearest_atoms": "14 W at 2.71–3.12 Å", "ang_off_its_site": 0.01, "host_atoms_that_moved_over_0.3_bonds": 0, "Lowdin_charge_e": 0.48, "moment_added_to_the_cell_muB": 0.0, "atoms": ["Ni 0.00 0.00 0.00", "W 1.57 -2.21 0.00", "W -1.57 -2.22 0.00", "W -1.57 2.23 0.00", "W -1.57 0.01 -2.23", "W 1.57 0.01 2.23", "W -1.57 0.01 2.23", "W 1.57 0.01 -2.23", "W 1.57 2.23 0.00", "W 0.00 -2.19 2.21", "W 0.00 -2.19 -2.21", "W -3.11 0.01 0.00", "W 3.12 0.01 0.00", "W 0.00 2.21 -2.21", "W 0.00 2.21 2.21"]}}, "run_times": ["PBEsol relaxation of the host alone in the dipole's cell, with a search for lower electronic states, in our DFT code (588 atoms): 131 s on one H200.", "a search of a defect's sites and shapes, with the learned potential PET-OMat, 2 runs (252 to 588 atoms): 64 to 116 s each on 16 vCPUs (AMD EPYC, Intel Xeon).", "PBEsol relaxation of the defect in the dipole's cell, with a search for lower electronic states, in our DFT code, 4 runs (588 atoms): 125 to 135 s each on one H100.", "PBEsol single point of the host alone in the dipole's cell, on a finer mesh, in our DFT code (588 atoms): 66 s on one H200.", "PBEsol single point of the defect in the dipole's cell, on a finer mesh, in our DFT code (588 atoms): 68 s on one H100.", "r²SCAN single point of the defect in the dipole's cell, with a search for lower electronic states, in our DFT code (588 atoms): 193 s on one H100.", "r²SCAN single point of the host alone in the dipole's cell, with a search for lower electronic states, in our DFT code (588 atoms): 182 s on one H200.", "RPBE single point of the defect in the dipole's cell, with a search for lower electronic states, in our DFT code (588 atoms): 104 s on one H100.", "RPBE single point of the host alone in the dipole's cell, with a search for lower electronic states, in our DFT code (588 atoms): 100 s on one H200.", "PBEsol relaxation of the host alone in the perfect supercell, with a search for lower electronic states, in our DFT code (252 atoms): 553 s on 16 vCPUs (AMD EPYC).", "PBEsol relaxation of the defect in the perfect supercell, with a search for lower electronic states, in our DFT code (252 atoms): 35 s on one H100.", "PBEsol single point of the host alone in the perfect supercell, on a finer mesh, in our DFT code (252 atoms): 38 s on one H200.", "PBEsol single point of the defect in the perfect supercell, on a finer mesh, in our DFT code (252 atoms): 29 s on one H100.", "r²SCAN single point of the defect in the perfect supercell, with a search for lower electronic states, in our DFT code (252 atoms): 41 s on one H100.", "r²SCAN single point of the host alone in the perfect supercell, with a search for lower electronic states, in our DFT code (252 atoms): 1,137 s on 16 vCPUs (AMD EPYC).", "RPBE single point of the defect in the perfect supercell, with a search for lower electronic states, in our DFT code (252 atoms): 30 s on one H100.", "RPBE single point of the host alone in the perfect supercell, with a search for lower electronic states, in our DFT code (252 atoms): 642 s on 16 vCPUs (AMD EPYC)."]}